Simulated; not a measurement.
{"formula": "GeAs2O7", "space_group": "P-1", "property": "orbital make-up of the electronic states", "method": {"name": "r²SCAN, with Löwdin's projections of the states", "program": "our DFT code", "known_error": "In our tests on 61 crystals, our DFT code and VASP agreed within 0.05 eV on a centre and 1 point on a share nine times in ten, but another choice of orbitals often changes a share by 10 to 60% of itself, and typically moves a centre by 0.1 eV, or by 0.3 for an early metal's d and 0.7 for a metal's p."}, "notes": ["Our DFT code projects the states on free atoms' orbitals, made orthogonal by Löwdin's method, and our own script averages over energy, so counts and shares are approximate.", "A shell's centre is the mean energy of the middle 80% of its filled states, over all its element's atoms, and its marks are the means around their 10% and 90% points. Its count includes its share of the bonds, so a formally empty shell has one too.", "What a shell has below the lowest energy that is counted, as in the 2s bands of N, O and F, is left out, so its count can be short.", "Energies are from the valence-band top, and states are counted down to −12 eV, or −17 for Ge 4s and As 4s. A shell may have gaps between its marks, so its centre is a mean and needn't be a level. Weight in a distant band can pull a mark far out, and the centre too.", "The shares of the highest filled and the lowest empty state are means over any states that are degenerate with them. Those within 0.3 eV can differ, since a flatter band nearby can outweigh that state.", "The rest of the states lies in shells that aren't named, such as most elements' outer s, or in no orbital, as between the atoms.", "The remaining notes are on the crystal's structure and ground state.", "The gap in r²SCAN is typically 20 to 30% too narrow, by our tests."], "values": {"filled_shells": {"Ge 4s": {"electrons_per_atom": 0.6, "centre_eV": -8.64, "lower_mark_eV": -10.6, "upper_mark_eV": -4.8}, "Ge 4p": {"electrons_per_atom": 1.0, "centre_eV": -5.52, "lower_mark_eV": -8.7, "upper_mark_eV": -2.4}, "As 4s": {"electrons_per_atom": 0.5, "centre_eV": -9.13, "lower_mark_eV": -10.5, "upper_mark_eV": -5.6}, "As 4p": {"electrons_per_atom": 1.2, "centre_eV": -5.01, "lower_mark_eV": -7.6, "upper_mark_eV": -2.2}, "O 2p": {"electrons_per_atom": 4.9, "centre_eV": -2.53, "lower_mark_eV": -7.0, "upper_mark_eV": -0.6}}, "shares_within_0.3_eV_of_the_valence_band_top_percent": {"O 2p": 98, "As 4p": 1, "the rest": 1}, "shares_within_0.3_eV_of_the_conduction_band_bottom_percent": {"As 4s": 30, "O 2p": 28, "Ge 4s": 20, "As 4p": 1, "Ge 4p": 1, "the rest": 19}, "shares_of_the_highest_filled_state_percent": {"O 2p": 99, "the rest": 1}, "shares_of_the_lowest_empty_state_percent": {"As 4s": 31, "O 2p": 27, "Ge 4s": 22, "As 4p": 1, "the rest": 19}}, "structure": {"cell": {"a": 4.831, "b": 7.012, "c": 7.926, "alpha": 90.84, "beta": 92.68, "gamma": 104.26}, "sites": [["Ge", "1a", 0, 0, 0], ["Ge", "1h", 0.5, 0.5, 0.5], ["As", "2i", 0.0267, 0.6346, 0.2589], ["As", "2i", 0.3987, 0.7642, 0.8084], ["O", "2i", 0.1426, 0.8384, 0.1498], ["O", "2i", 0.1501, 0.3387, 0.5699], ["O", "2i", 0.1949, 0.5398, 0.8786], ["O", "2i", 0.2091, 0.9326, 0.822], ["O", "2i", 0.311, 0.2088, 0.0619], ["O", "2i", 0.3205, 0.5535, 0.2997], ["O", "2i", 0.4425, 0.7309, 0.6022]], "relaxed_in": "r²SCAN", "starting_structure": "a guess, made by putting other elements into another crystal's structure, and relaxing or resizing it with learned potentials"}, "ground_state": {"method": "r²SCAN", "program": "our DFT code", "energy_above_hull_meV_per_atom": 0, "magnetic_order": "none"}, "run_times": {"this_property": ["Our DFT code, r²SCAN single point with density of states (20 atoms, 96 k-points, 672-point k-mesh for the density of states): 57 s on 16 vCPUs (AMD EPYC)."]}}